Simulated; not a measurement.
{"series": "Thermal ALD from Rh(acac)(cod) and NH3", "what_changes": "the film or its face", "about": "These values are gathered from the members' own records, and the series may have further members that aren't given here. A pair of members is compared in the methods that have both. The methods disagree on it if two put it in opposite orders, each by more than any stated margin, and it's otherwise too close to tell if one is within that margin. Signs are counted likewise. A percentage is null where the mean size is within the margin. Agreement between methods doesn't show that they're right.", "quantities": [{"quantity": "the lowest temperature at which the film grows, limited or not, in K", "methods_and_checks": ["Our own mean-field simulations of thermal ALD on one face of the film, every 25 °C from 50 to 650 °C, with rate constants from plane-wave DFT: rev-vdW-DF2's structures and vibrations, and each functional's single points. Doses are 10 Pa of the precursor for 2 s and 100 Pa of each co-reactant for 10 s. optB88-vdW is close kin to rev-vdW-DF2, and RPBE has no dispersion, which can give a molecule a false barrier to landing. The model has only the film's own surface and buries free carbon only where a quantity says so, so it can miss the decomposition that ends a real window. It assumes that by-products never return, so that an uphill cycle can run, that a dose of Si or B limits itself, and that just one layer of a compound film can react in a cycle, and mixes freely. It also assumes that H and a co-reactant's own species don't crowd the precursor's, though in DFT's layers they do. Many windows rest on that, so a note gives rev-vdW-DF2's value with shared crowding where it differs. Each cycle has its own list of steps, whose choice can change a carbon-bearing precursor's growth hundreds of times, and decide whether there is any. A full layer can jam, since a step's products need their whole size in it, which can give a false lack of growth. Growth can be very sensitive to those sizes: making one residue 7% smaller cut one cycle's a hundredfold, and giving fragments that differ only in H their own sizes, in place of one, moved some onsets by over 200 K, in several functionals alike. Growth counts as the film's where it's near its composition, the precursor doesn't go on depositing with its residues, and no one foreign solid stays favoured, with over one atom a nm² of its foreign elements on the face, through all the doses (in unlimited growth, the precursor's) of the last cycle, or of most of the last ones where they swing. One usually is after some dose, so a real film may be impure. Growth doesn't count as self-limited where a longer dose of the precursor, or of a co-reactant with Al or Zn, was found to raise the deposit steeply, to several layers. All four functionals put every checked deposition from a halide, a carbonyl or RuO4 too far uphill, by about half of its enthalpy's mean size, so a lack of growth, or etching, may be false even where they agree. This model missed our pass mark against published processes (70% of each outcome right, and temperatures within 50 K, better than guessing their median and 75% in order). So did an earlier version, whose cases guided its changes. It ran at its own doses, on flat faces, and is fitted to no case, but wasn't built blind to any. Growth counted, self-limited or not, at any temperature that the paper tried, unless one foreign solid stayed favoured. The figures are rev-vdW-DF2's. Its new cases are too few for a pass. Of 6 processes that grew the metal, it grew it in 3, but all of those are just old cases with one more dose. In 6 that grew an oxide or a nitride, it grew no metal, but nothing else either. For 7 precursors, its temperatures of decomposition were a mean 219 K from the published ones (42% of the absolute temperature; +162 K with its sign), or 120 K (23%; +40 K) if their carbon can become graphite, against 85 K for guessing their median. Many of the published ones are only upper bounds, and one is disputed. On the old cases, which are no test of the changes, it grew the metal in 19 of the 24 that did (RPBE in 4, and rev-vdW-DF2 in 2 if every adsorbate crowds every other), and wrongly in 3 of the 11 that didn't. It was off by 78 K (16%; +58 K) in 18 lowest reported temperatures of growth, against 47 K for guessing, and by 267 K (50%; +255 K) in 8 of decomposition, or 126 K (24%; +37 K) with graphite, against 86 K. Temperatures outside 50 to 650 °C count as those ends, and without graphite 9 of the 15 precursors didn't decompose below 650 °C. Most of the processes that grew the metal burn the ligands of Ru, Rh or Ir, and none confirms the model's growth from a chloride, or of a silicide or an aluminide. The model also missed our pass mark on published processes for Co, Cu, Ni, Pt, W and four nitrides, with no silicide or aluminide among them. They were listed beforehand, but the model was then changed after runs on closely related cycles, and a few weren't calculated. In rev-vdW-DF2 it grew the metal in 13 of 15 that did (7 if every adsorbate crowds every other, and 4 in RPBE), though two of those were only a Cu precursor's own decomposition. The count stayed at 13 until more of nitrogen's steps were added, which made it 14, but that came after these results had been seen, so the gain is no test. It grew the metal in just 2 of 12 more that had been set aside as poorer tests. It grew a conducting nitride in 2 of 10 that did, and only from 450 °C. Of 28 that gave an oxide, another nitride or nothing, it wrongly grew the conductor in 11 (4 with that crowding), and nothing in 14. With O₂ or O₃ as the only co-reactant, all 12 processes of Co, Cu, Ni and W really gave oxides, but it gave the metal in 7. It was off by a mean 122 K (23% of the absolute temperature; +89 K with its sign) in 11 lowest reported temperatures of growth, most of all on the nitrides, against 79 K for guessing their median. In 11 temperatures of decomposition, many only bounds and none on Cu or Ni, it was off by 264 K (51%; +264 K), or 135 K (26%; +84 K) with graphite, against 66 K. Those figures count as 650 °C the 2 that didn't grow below that, and the 7 that didn't decompose (1 with graphite)."], "members": [{"member": "Rh(100)", "note": "None up to 923 K in RPBE. With shared crowding, none. The cycles already deposit from 748 K in optB88-vdW (solid C), and only the favouring of that solid keeps this from counting. How much of it would form wasn't calculated. At 475 °C rev-vdW-DF2 favours solid C after Rh(acac)(cod), by 0.65 eV an atom. The model keeps such atoms on top, for another dose to remove, so a real film may be less pure, or that solid. The precursor's carbon has no sink in the model's main runs, so any that stays shuts the face, and limits the growth by assumption. A lack of deposition by the precursor alone, or a window's upper end, is therefore no sign that it's stable. In the other limit, if its carbon can also become graphite with no barrier, which may be too easy, the precursor alone first goes on depositing at 275 °C in rev-vdW-DF2. Only bare C atoms and chains become graphite, so any other fragments can jam the face, and delay that by over 100 K. At 400 °C in optB88-vdW the cycles don't settle, but swing, and their mean is given. Such swings need the model's uniform layer, and may not be real. Near or below the simulated amounts of N*, DFT's layers rebuild the face or react, so their saturation is unsure, and a real face may go on reacting.", "rev-vdW-DF2": 748.0, "r²SCAN+rVV10": 773.0, "optB88-vdW": 798.0}, {"member": "Rh(111)", "note": "None up to 923 K in RPBE. With shared crowding, none. The cycles already deposit from 623 K in rev-vdW-DF2 (solid C) and 673 K in optB88-vdW (solid C), and only the favouring of that solid keeps this from counting. How much of it would form wasn't calculated. At 400 °C rev-vdW-DF2 favours solid C after Rh(acac)(cod), by 0.77 eV an atom. The model keeps such atoms on top, for another dose to remove, so a real film may be less pure, or that solid. The precursor's carbon has no sink in the model's main runs, so any that stays shuts the face, and limits the growth by assumption. A lack of deposition by the precursor alone, or a window's upper end, is therefore no sign that it's stable. In the other limit, if its carbon can also become graphite with no barrier, which may be too easy, the precursor alone first goes on depositing at 375 °C in rev-vdW-DF2. Only bare C atoms and chains become graphite, so any other fragments can jam the face, and delay that by over 100 K. At 375 °C in r²SCAN+rVV10; 375 to 400 °C in optB88-vdW the cycles don't settle, but swing, and their mean is given. Such swings need the model's uniform layer, and may not be real.", "rev-vdW-DF2": 648.0, "r²SCAN+rVV10": 673.0, "optB88-vdW": 698.0}, {"member": "Rh(211)", "note": "None up to 923 K in RPBE. With shared crowding, 773 K. The cycles already deposit from 598 K in rev-vdW-DF2 (solid C), 648 K in r²SCAN+rVV10 (solid C) and 598 K in optB88-vdW (solid C), and only the favouring of that solid keeps this from counting. How much of it would form wasn't calculated. At 375 °C rev-vdW-DF2 favours solid C after Rh(acac)(cod), by 0.79 eV an atom. The model keeps such atoms on top, for another dose to remove, so a real film may be less pure, or that solid. In the model all sites are alike, and each fragment and top has the best place that was found, so on this face every site can act as the step's edge, and the terraces have no paths of their own. As the precursor lands, a ligand already lets go of much of its hold on the metal, so its binding includes that, and its first barriers aren't those of the whole molecule. Whether a search finds such a form is partly chance, and can make similar precursors' binding differ by over 2 eV. The precursor's carbon has no sink in the model's main runs, so any that stays shuts the face, and limits the growth by assumption. A lack of deposition by the precursor alone, or a window's upper end, is therefore no sign that it's stable. In the other limit, if its carbon can also become graphite with no barrier, which may be too easy, the precursor alone first goes on depositing at 275 °C in rev-vdW-DF2. Only bare C atoms and chains become graphite, so any other fragments can jam the face, and delay that by over 100 K. At 300 °C in rev-vdW-DF2; 325 to 350 °C in r²SCAN+rVV10; 300 to 325 °C in optB88-vdW the cycles don't settle, but swing, and their mean is given. Such swings need the model's uniform layer, and may not be real.", "rev-vdW-DF2": 623.0, "r²SCAN+rVV10": 673.0, "optB88-vdW": 648.0}], "agreement": {"margin": 25.0, "all methods": {"on_each_member's_sign": {"agree": 3, "disagree": 0}, "on_each_pair's_order": {"agree": 2, "disagree": 0, "too_close_to_tell": 1}}, "r²SCAN+rVV10 against rev-vdW-DF2": {"on_each_member's_sign": {"agree": 3, "disagree": 0}, "on_each_pair's_order": {"agree": 2, "disagree": 0, "too_close_to_tell": 1}, "mean_difference": 33.3, "mean_absolute_difference_as_percent_of_the_mean_size": 5.0, "mean_absolute_difference_in_changes_between_members_as_percent_of_their_mean_size": 20.0}, "optB88-vdW against rev-vdW-DF2": {"on_each_member's_sign": {"agree": 3, "disagree": 0}, "on_each_pair's_order": {"agree": 2, "disagree": 0, "too_close_to_tell": 1}, "mean_difference": 41.7, "mean_absolute_difference_as_percent_of_the_mean_size": 6.2, "mean_absolute_difference_in_changes_between_members_as_percent_of_their_mean_size": 20.0}}}, {"quantity": "the lowest temperature at which one dose of the precursor by itself leaves a C atom a nm² in broken ligands, in K", "methods_and_checks": ["Our own mean-field simulations of thermal ALD on one face of the film, every 25 °C from 50 to 650 °C, with rate constants from plane-wave DFT: rev-vdW-DF2's structures and vibrations, and each functional's single points. Doses are 10 Pa of the precursor for 2 s and 100 Pa of each co-reactant for 10 s. optB88-vdW is close kin to rev-vdW-DF2, and RPBE has no dispersion, which can give a molecule a false barrier to landing. The model has only the film's own surface and buries free carbon only where a quantity says so, so it can miss the decomposition that ends a real window. It assumes that by-products never return, so that an uphill cycle can run, that a dose of Si or B limits itself, and that just one layer of a compound film can react in a cycle, and mixes freely. It also assumes that H and a co-reactant's own species don't crowd the precursor's, though in DFT's layers they do. Many windows rest on that, so a note gives rev-vdW-DF2's value with shared crowding where it differs. Each cycle has its own list of steps, whose choice can change a carbon-bearing precursor's growth hundreds of times, and decide whether there is any. A full layer can jam, since a step's products need their whole size in it, which can give a false lack of growth. Growth can be very sensitive to those sizes: making one residue 7% smaller cut one cycle's a hundredfold, and giving fragments that differ only in H their own sizes, in place of one, moved some onsets by over 200 K, in several functionals alike. Growth counts as the film's where it's near its composition, the precursor doesn't go on depositing with its residues, and no one foreign solid stays favoured, with over one atom a nm² of its foreign elements on the face, through all the doses (in unlimited growth, the precursor's) of the last cycle, or of most of the last ones where they swing. One usually is after some dose, so a real film may be impure. Growth doesn't count as self-limited where a longer dose of the precursor, or of a co-reactant with Al or Zn, was found to raise the deposit steeply, to several layers. All four functionals put every checked deposition from a halide, a carbonyl or RuO4 too far uphill, by about half of its enthalpy's mean size, so a lack of growth, or etching, may be false even where they agree. This model missed our pass mark against published processes (70% of each outcome right, and temperatures within 50 K, better than guessing their median and 75% in order). So did an earlier version, whose cases guided its changes. It ran at its own doses, on flat faces, and is fitted to no case, but wasn't built blind to any. Growth counted, self-limited or not, at any temperature that the paper tried, unless one foreign solid stayed favoured. The figures are rev-vdW-DF2's. Its new cases are too few for a pass. Of 6 processes that grew the metal, it grew it in 3, but all of those are just old cases with one more dose. In 6 that grew an oxide or a nitride, it grew no metal, but nothing else either. For 7 precursors, its temperatures of decomposition were a mean 219 K from the published ones (42% of the absolute temperature; +162 K with its sign), or 120 K (23%; +40 K) if their carbon can become graphite, against 85 K for guessing their median. Many of the published ones are only upper bounds, and one is disputed. On the old cases, which are no test of the changes, it grew the metal in 19 of the 24 that did (RPBE in 4, and rev-vdW-DF2 in 2 if every adsorbate crowds every other), and wrongly in 3 of the 11 that didn't. It was off by 78 K (16%; +58 K) in 18 lowest reported temperatures of growth, against 47 K for guessing, and by 267 K (50%; +255 K) in 8 of decomposition, or 126 K (24%; +37 K) with graphite, against 86 K. Temperatures outside 50 to 650 °C count as those ends, and without graphite 9 of the 15 precursors didn't decompose below 650 °C. Most of the processes that grew the metal burn the ligands of Ru, Rh or Ir, and none confirms the model's growth from a chloride, or of a silicide or an aluminide. The model also missed our pass mark on published processes for Co, Cu, Ni, Pt, W and four nitrides, with no silicide or aluminide among them. They were listed beforehand, but the model was then changed after runs on closely related cycles, and a few weren't calculated. In rev-vdW-DF2 it grew the metal in 13 of 15 that did (7 if every adsorbate crowds every other, and 4 in RPBE), though two of those were only a Cu precursor's own decomposition. The count stayed at 13 until more of nitrogen's steps were added, which made it 14, but that came after these results had been seen, so the gain is no test. It grew the metal in just 2 of 12 more that had been set aside as poorer tests. It grew a conducting nitride in 2 of 10 that did, and only from 450 °C. Of 28 that gave an oxide, another nitride or nothing, it wrongly grew the conductor in 11 (4 with that crowding), and nothing in 14. With O₂ or O₃ as the only co-reactant, all 12 processes of Co, Cu, Ni and W really gave oxides, but it gave the metal in 7. It was off by a mean 122 K (23% of the absolute temperature; +89 K with its sign) in 11 lowest reported temperatures of growth, most of all on the nitrides, against 79 K for guessing their median. In 11 temperatures of decomposition, many only bounds and none on Cu or Ni, it was off by 264 K (51%; +264 K), or 135 K (26%; +84 K) with graphite, against 66 K. Those figures count as 650 °C the 2 that didn't grow below that, and the 7 that didn't decompose (1 with graphite)."], "members": [{"member": "Rh(100)", "note": "None up to 923 K in RPBE. Perhaps lower in rev-vdW-DF2, r²SCAN+rVV10 and optB88-vdW. The precursor's carbon has no sink in the model's main runs, so any that stays shuts the face, and limits the growth by assumption. A lack of deposition by the precursor alone, or a window's upper end, is therefore no sign that it's stable. In the other limit, if its carbon can also become graphite with no barrier, which may be too easy, the precursor alone first goes on depositing at 275 °C in rev-vdW-DF2. Only bare C atoms and chains become graphite, so any other fragments can jam the face, and delay that by over 100 K.", "rev-vdW-DF2": 323.0, "r²SCAN+rVV10": 323.0, "optB88-vdW": 323.0}, {"member": "Rh(111)", "note": "None up to 923 K in RPBE. Perhaps lower in rev-vdW-DF2, r²SCAN+rVV10 and optB88-vdW. The precursor's carbon has no sink in the model's main runs, so any that stays shuts the face, and limits the growth by assumption. A lack of deposition by the precursor alone, or a window's upper end, is therefore no sign that it's stable. In the other limit, if its carbon can also become graphite with no barrier, which may be too easy, the precursor alone first goes on depositing at 375 °C in rev-vdW-DF2. Only bare C atoms and chains become graphite, so any other fragments can jam the face, and delay that by over 100 K.", "rev-vdW-DF2": 323.0, "r²SCAN+rVV10": 323.0, "optB88-vdW": 323.0}, {"member": "Rh(211)", "note": "Perhaps lower in rev-vdW-DF2, r²SCAN+rVV10, optB88-vdW and RPBE. In the model all sites are alike, and each fragment and top has the best place that was found, so on this face every site can act as the step's edge, and the terraces have no paths of their own. As the precursor lands, a ligand already lets go of much of its hold on the metal, so its binding includes that, and its first barriers aren't those of the whole molecule. Whether a search finds such a form is partly chance, and can make similar precursors' binding differ by over 2 eV. The precursor's carbon has no sink in the model's main runs, so any that stays shuts the face, and limits the growth by assumption. A lack of deposition by the precursor alone, or a window's upper end, is therefore no sign that it's stable. In the other limit, if its carbon can also become graphite with no barrier, which may be too easy, the precursor alone first goes on depositing at 275 °C in rev-vdW-DF2. Only bare C atoms and chains become graphite, so any other fragments can jam the face, and delay that by over 100 K.", "rev-vdW-DF2": 323.0, "r²SCAN+rVV10": 323.0, "optB88-vdW": 323.0, "RPBE": 323.0}], "agreement": {"margin": 25.0, "all methods but RPBE": {"on_each_member's_sign": {"agree": 3, "disagree": 0}, "on_each_pair's_order": {"agree": 0, "disagree": 0, "too_close_to_tell": 3}}, "all methods": {"on_each_member's_sign": {"agree": 3, "disagree": 0}, "on_each_pair's_order": {"agree": 0, "disagree": 0, "too_close_to_tell": 3}}, "r²SCAN+rVV10 against rev-vdW-DF2": {"on_each_member's_sign": {"agree": 3, "disagree": 0}, "on_each_pair's_order": {"agree": 0, "disagree": 0, "too_close_to_tell": 3}, "mean_difference": 0.0, "mean_absolute_difference_as_percent_of_the_mean_size": 0.0, "mean_absolute_difference_in_changes_between_members_as_percent_of_their_mean_size": null}, "optB88-vdW against rev-vdW-DF2": {"on_each_member's_sign": {"agree": 3, "disagree": 0}, "on_each_pair's_order": {"agree": 0, "disagree": 0, "too_close_to_tell": 3}, "mean_difference": 0.0, "mean_absolute_difference_as_percent_of_the_mean_size": 0.0, "mean_absolute_difference_in_changes_between_members_as_percent_of_their_mean_size": null}}}, {"quantity": "the lowest temperature at which the precursor by itself goes on depositing if its carbon can also become graphite with no barrier, in K", "methods_and_checks": ["Our own mean-field simulations of thermal ALD on one face of the film, every 25 °C from 50 to 650 °C, with rate constants from plane-wave DFT: rev-vdW-DF2's structures and vibrations, and each functional's single points. Doses are 10 Pa of the precursor for 2 s and 100 Pa of each co-reactant for 10 s. optB88-vdW is close kin to rev-vdW-DF2, and RPBE has no dispersion, which can give a molecule a false barrier to landing. The model has only the film's own surface and buries free carbon only where a quantity says so, so it can miss the decomposition that ends a real window. It assumes that by-products never return, so that an uphill cycle can run, that a dose of Si or B limits itself, and that just one layer of a compound film can react in a cycle, and mixes freely. It also assumes that H and a co-reactant's own species don't crowd the precursor's, though in DFT's layers they do. Many windows rest on that, so a note gives rev-vdW-DF2's value with shared crowding where it differs. Each cycle has its own list of steps, whose choice can change a carbon-bearing precursor's growth hundreds of times, and decide whether there is any. A full layer can jam, since a step's products need their whole size in it, which can give a false lack of growth. Growth can be very sensitive to those sizes: making one residue 7% smaller cut one cycle's a hundredfold, and giving fragments that differ only in H their own sizes, in place of one, moved some onsets by over 200 K, in several functionals alike. Growth counts as the film's where it's near its composition, the precursor doesn't go on depositing with its residues, and no one foreign solid stays favoured, with over one atom a nm² of its foreign elements on the face, through all the doses (in unlimited growth, the precursor's) of the last cycle, or of most of the last ones where they swing. One usually is after some dose, so a real film may be impure. Growth doesn't count as self-limited where a longer dose of the precursor, or of a co-reactant with Al or Zn, was found to raise the deposit steeply, to several layers. All four functionals put every checked deposition from a halide, a carbonyl or RuO4 too far uphill, by about half of its enthalpy's mean size, so a lack of growth, or etching, may be false even where they agree. This model missed our pass mark against published processes (70% of each outcome right, and temperatures within 50 K, better than guessing their median and 75% in order). So did an earlier version, whose cases guided its changes. It ran at its own doses, on flat faces, and is fitted to no case, but wasn't built blind to any. Growth counted, self-limited or not, at any temperature that the paper tried, unless one foreign solid stayed favoured. The figures are rev-vdW-DF2's. Its new cases are too few for a pass. Of 6 processes that grew the metal, it grew it in 3, but all of those are just old cases with one more dose. In 6 that grew an oxide or a nitride, it grew no metal, but nothing else either. For 7 precursors, its temperatures of decomposition were a mean 219 K from the published ones (42% of the absolute temperature; +162 K with its sign), or 120 K (23%; +40 K) if their carbon can become graphite, against 85 K for guessing their median. Many of the published ones are only upper bounds, and one is disputed. On the old cases, which are no test of the changes, it grew the metal in 19 of the 24 that did (RPBE in 4, and rev-vdW-DF2 in 2 if every adsorbate crowds every other), and wrongly in 3 of the 11 that didn't. It was off by 78 K (16%; +58 K) in 18 lowest reported temperatures of growth, against 47 K for guessing, and by 267 K (50%; +255 K) in 8 of decomposition, or 126 K (24%; +37 K) with graphite, against 86 K. Temperatures outside 50 to 650 °C count as those ends, and without graphite 9 of the 15 precursors didn't decompose below 650 °C. Most of the processes that grew the metal burn the ligands of Ru, Rh or Ir, and none confirms the model's growth from a chloride, or of a silicide or an aluminide. The model also missed our pass mark on published processes for Co, Cu, Ni, Pt, W and four nitrides, with no silicide or aluminide among them. They were listed beforehand, but the model was then changed after runs on closely related cycles, and a few weren't calculated. In rev-vdW-DF2 it grew the metal in 13 of 15 that did (7 if every adsorbate crowds every other, and 4 in RPBE), though two of those were only a Cu precursor's own decomposition. The count stayed at 13 until more of nitrogen's steps were added, which made it 14, but that came after these results had been seen, so the gain is no test. It grew the metal in just 2 of 12 more that had been set aside as poorer tests. It grew a conducting nitride in 2 of 10 that did, and only from 450 °C. Of 28 that gave an oxide, another nitride or nothing, it wrongly grew the conductor in 11 (4 with that crowding), and nothing in 14. With O₂ or O₃ as the only co-reactant, all 12 processes of Co, Cu, Ni and W really gave oxides, but it gave the metal in 7. It was off by a mean 122 K (23% of the absolute temperature; +89 K with its sign) in 11 lowest reported temperatures of growth, most of all on the nitrides, against 79 K for guessing their median. In 11 temperatures of decomposition, many only bounds and none on Cu or Ni, it was off by 264 K (51%; +264 K), or 135 K (26%; +84 K) with graphite, against 66 K. Those figures count as 650 °C the 2 that didn't grow below that, and the 7 that didn't decompose (1 with graphite)."], "members": [{"member": "Rh(100)", "note": "No temperature can be given in RPBE. The precursor's carbon has no sink in the model's main runs, so any that stays shuts the face, and limits the growth by assumption. A lack of deposition by the precursor alone, or a window's upper end, is therefore no sign that it's stable. In the other limit, if its carbon can also become graphite with no barrier, which may be too easy, the precursor alone first goes on depositing at 275 °C in rev-vdW-DF2. Only bare C atoms and chains become graphite, so any other fragments can jam the face, and delay that by over 100 K.", "rev-vdW-DF2": 548.0, "r²SCAN+rVV10": 598.0, "optB88-vdW": 548.0}, {"member": "Rh(111)", "note": "No temperature can be given in RPBE. The precursor's carbon has no sink in the model's main runs, so any that stays shuts the face, and limits the growth by assumption. A lack of deposition by the precursor alone, or a window's upper end, is therefore no sign that it's stable. In the other limit, if its carbon can also become graphite with no barrier, which may be too easy, the precursor alone first goes on depositing at 375 °C in rev-vdW-DF2. Only bare C atoms and chains become graphite, so any other fragments can jam the face, and delay that by over 100 K.", "rev-vdW-DF2": 648.0, "r²SCAN+rVV10": 673.0, "optB88-vdW": 723.0}, {"member": "Rh(211)", "note": "No temperature can be given in RPBE. In the model all sites are alike, and each fragment and top has the best place that was found, so on this face every site can act as the step's edge, and the terraces have no paths of their own. As the precursor lands, a ligand already lets go of much of its hold on the metal, so its binding includes that, and its first barriers aren't those of the whole molecule. Whether a search finds such a form is partly chance, and can make similar precursors' binding differ by over 2 eV. The precursor's carbon has no sink in the model's main runs, so any that stays shuts the face, and limits the growth by assumption. A lack of deposition by the precursor alone, or a window's upper end, is therefore no sign that it's stable. In the other limit, if its carbon can also become graphite with no barrier, which may be too easy, the precursor alone first goes on depositing at 275 °C in rev-vdW-DF2. Only bare C atoms and chains become graphite, so any other fragments can jam the face, and delay that by over 100 K.", "rev-vdW-DF2": 548.0, "r²SCAN+rVV10": 623.0, "optB88-vdW": 523.0}], "agreement": {"margin": 25.0, "all methods": {"on_each_member's_sign": {"agree": 3, "disagree": 0}, "on_each_pair's_order": {"agree": 2, "disagree": 0, "too_close_to_tell": 1}}, "r²SCAN+rVV10 against rev-vdW-DF2": {"on_each_member's_sign": {"agree": 3, "disagree": 0}, "on_each_pair's_order": {"agree": 2, "disagree": 0, "too_close_to_tell": 1}, "mean_difference": 50.0, "mean_absolute_difference_as_percent_of_the_mean_size": 8.6, "mean_absolute_difference_in_changes_between_members_as_percent_of_their_mean_size": 50.0}, "optB88-vdW against rev-vdW-DF2": {"on_each_member's_sign": {"agree": 3, "disagree": 0}, "on_each_pair's_order": {"agree": 2, "disagree": 0, "too_close_to_tell": 1}, "mean_difference": 16.7, "mean_absolute_difference_as_percent_of_the_mean_size": 5.7, "mean_absolute_difference_in_changes_between_members_as_percent_of_their_mean_size": 100.0}}}, {"quantity": "the width of the film's window of self-limited growth up to 400 °C, in K (25 for each temperature in it)", "methods_and_checks": ["Our own mean-field simulations of thermal ALD on one face of the film, every 25 °C from 50 to 650 °C, with rate constants from plane-wave DFT: rev-vdW-DF2's structures and vibrations, and each functional's single points. Doses are 10 Pa of the precursor for 2 s and 100 Pa of each co-reactant for 10 s. optB88-vdW is close kin to rev-vdW-DF2, and RPBE has no dispersion, which can give a molecule a false barrier to landing. The model has only the film's own surface and buries free carbon only where a quantity says so, so it can miss the decomposition that ends a real window. It assumes that by-products never return, so that an uphill cycle can run, that a dose of Si or B limits itself, and that just one layer of a compound film can react in a cycle, and mixes freely. It also assumes that H and a co-reactant's own species don't crowd the precursor's, though in DFT's layers they do. Many windows rest on that, so a note gives rev-vdW-DF2's value with shared crowding where it differs. Each cycle has its own list of steps, whose choice can change a carbon-bearing precursor's growth hundreds of times, and decide whether there is any. A full layer can jam, since a step's products need their whole size in it, which can give a false lack of growth. Growth can be very sensitive to those sizes: making one residue 7% smaller cut one cycle's a hundredfold, and giving fragments that differ only in H their own sizes, in place of one, moved some onsets by over 200 K, in several functionals alike. Growth counts as the film's where it's near its composition, the precursor doesn't go on depositing with its residues, and no one foreign solid stays favoured, with over one atom a nm² of its foreign elements on the face, through all the doses (in unlimited growth, the precursor's) of the last cycle, or of most of the last ones where they swing. One usually is after some dose, so a real film may be impure. Growth doesn't count as self-limited where a longer dose of the precursor, or of a co-reactant with Al or Zn, was found to raise the deposit steeply, to several layers. All four functionals put every checked deposition from a halide, a carbonyl or RuO4 too far uphill, by about half of its enthalpy's mean size, so a lack of growth, or etching, may be false even where they agree. This model missed our pass mark against published processes (70% of each outcome right, and temperatures within 50 K, better than guessing their median and 75% in order). So did an earlier version, whose cases guided its changes. It ran at its own doses, on flat faces, and is fitted to no case, but wasn't built blind to any. Growth counted, self-limited or not, at any temperature that the paper tried, unless one foreign solid stayed favoured. The figures are rev-vdW-DF2's. Its new cases are too few for a pass. Of 6 processes that grew the metal, it grew it in 3, but all of those are just old cases with one more dose. In 6 that grew an oxide or a nitride, it grew no metal, but nothing else either. For 7 precursors, its temperatures of decomposition were a mean 219 K from the published ones (42% of the absolute temperature; +162 K with its sign), or 120 K (23%; +40 K) if their carbon can become graphite, against 85 K for guessing their median. Many of the published ones are only upper bounds, and one is disputed. On the old cases, which are no test of the changes, it grew the metal in 19 of the 24 that did (RPBE in 4, and rev-vdW-DF2 in 2 if every adsorbate crowds every other), and wrongly in 3 of the 11 that didn't. It was off by 78 K (16%; +58 K) in 18 lowest reported temperatures of growth, against 47 K for guessing, and by 267 K (50%; +255 K) in 8 of decomposition, or 126 K (24%; +37 K) with graphite, against 86 K. Temperatures outside 50 to 650 °C count as those ends, and without graphite 9 of the 15 precursors didn't decompose below 650 °C. Most of the processes that grew the metal burn the ligands of Ru, Rh or Ir, and none confirms the model's growth from a chloride, or of a silicide or an aluminide. The model also missed our pass mark on published processes for Co, Cu, Ni, Pt, W and four nitrides, with no silicide or aluminide among them. They were listed beforehand, but the model was then changed after runs on closely related cycles, and a few weren't calculated. In rev-vdW-DF2 it grew the metal in 13 of 15 that did (7 if every adsorbate crowds every other, and 4 in RPBE), though two of those were only a Cu precursor's own decomposition. The count stayed at 13 until more of nitrogen's steps were added, which made it 14, but that came after these results had been seen, so the gain is no test. It grew the metal in just 2 of 12 more that had been set aside as poorer tests. It grew a conducting nitride in 2 of 10 that did, and only from 450 °C. Of 28 that gave an oxide, another nitride or nothing, it wrongly grew the conductor in 11 (4 with that crowding), and nothing in 14. With O₂ or O₃ as the only co-reactant, all 12 processes of Co, Cu, Ni and W really gave oxides, but it gave the metal in 7. It was off by a mean 122 K (23% of the absolute temperature; +89 K with its sign) in 11 lowest reported temperatures of growth, most of all on the nitrides, against 79 K for guessing their median. In 11 temperatures of decomposition, many only bounds and none on Cu or Ni, it was off by 264 K (51%; +264 K), or 135 K (26%; +84 K) with graphite, against 66 K. Those figures count as 650 °C the 2 that didn't grow below that, and the 7 that didn't decompose (1 with graphite)."], "members": [{"member": "Rh(100)", "note": "The precursor's carbon has no sink in the model's main runs, so any that stays shuts the face, and limits the growth by assumption. A lack of deposition by the precursor alone, or a window's upper end, is therefore no sign that it's stable. In the other limit, if its carbon can also become graphite with no barrier, which may be too easy, the precursor alone first goes on depositing at 275 °C in rev-vdW-DF2. Only bare C atoms and chains become graphite, so any other fragments can jam the face, and delay that by over 100 K. At 400 °C in optB88-vdW the cycles don't settle, but swing, and their mean is given. Such swings need the model's uniform layer, and may not be real. Near or below the simulated amounts of N*, DFT's layers rebuild the face or react, so their saturation is unsure, and a real face may go on reacting.", "rev-vdW-DF2": 0.0, "r²SCAN+rVV10": 0.0, "optB88-vdW": 0.0, "RPBE": 0.0}, {"member": "Rh(111)", "note": "With shared crowding, 0 K. The precursor's own deposition leaves 0 K of rev-vdW-DF2's window if its carbon can also become graphite with no barrier. At 400 °C rev-vdW-DF2 favours solid C after Rh(acac)(cod), by 0.77 eV an atom. The model keeps such atoms on top, for another dose to remove, so a real film may be less pure, or that solid. The precursor's carbon has no sink in the model's main runs, so any that stays shuts the face, and limits the growth by assumption. A lack of deposition by the precursor alone, or a window's upper end, is therefore no sign that it's stable. In the other limit, if its carbon can also become graphite with no barrier, which may be too easy, the precursor alone first goes on depositing at 375 °C in rev-vdW-DF2. Only bare C atoms and chains become graphite, so any other fragments can jam the face, and delay that by over 100 K. At 375 °C in r²SCAN+rVV10; 375 to 400 °C in optB88-vdW the cycles don't settle, but swing, and their mean is given. Such swings need the model's uniform layer, and may not be real.", "rev-vdW-DF2": 50.0, "r²SCAN+rVV10": 25.0, "optB88-vdW": 0.0, "RPBE": 0.0}, {"member": "Rh(211)", "note": "With shared crowding, 0 K. The precursor's own deposition leaves 0 K of rev-vdW-DF2's window if its carbon can also become graphite with no barrier. At 375 °C rev-vdW-DF2 favours solid C after Rh(acac)(cod), by 0.79 eV an atom. The model keeps such atoms on top, for another dose to remove, so a real film may be less pure, or that solid. In the model all sites are alike, and each fragment and top has the best place that was found, so on this face every site can act as the step's edge, and the terraces have no paths of their own. As the precursor lands, a ligand already lets go of much of its hold on the metal, so its binding includes that, and its first barriers aren't those of the whole molecule. Whether a search finds such a form is partly chance, and can make similar precursors' binding differ by over 2 eV. The precursor's carbon has no sink in the model's main runs, so any that stays shuts the face, and limits the growth by assumption. A lack of deposition by the precursor alone, or a window's upper end, is therefore no sign that it's stable. In the other limit, if its carbon can also become graphite with no barrier, which may be too easy, the precursor alone first goes on depositing at 275 °C in rev-vdW-DF2. Only bare C atoms and chains become graphite, so any other fragments can jam the face, and delay that by over 100 K. At 300 °C in rev-vdW-DF2; 325 to 350 °C in r²SCAN+rVV10; 300 to 325 °C in optB88-vdW the cycles don't settle, but swing, and their mean is given. Such swings need the model's uniform layer, and may not be real.", "rev-vdW-DF2": 75.0, "r²SCAN+rVV10": 25.0, "optB88-vdW": 50.0, "RPBE": 0.0}], "agreement": {"margin": 25.0, "all methods but RPBE": {"on_each_member's_sign": {"agree": 0, "disagree": 0, "too_close_to_tell": 3}, "on_each_pair's_order": {"agree": 0, "disagree": 0, "too_close_to_tell": 3}}, "all methods": {"on_each_member's_sign": {"agree": 0, "disagree": 0, "too_close_to_tell": 3}, "on_each_pair's_order": {"agree": 0, "disagree": 0, "too_close_to_tell": 3}}, "r²SCAN+rVV10 against rev-vdW-DF2": {"on_each_member's_sign": {"agree": 0, "disagree": 0, "too_close_to_tell": 3}, "on_each_pair's_order": {"agree": 0, "disagree": 0, "too_close_to_tell": 3}, "mean_difference": -25.0, "mean_absolute_difference_as_percent_of_the_mean_size": 60.0, "mean_absolute_difference_in_changes_between_members_as_percent_of_their_mean_size": 66.7}, "optB88-vdW against rev-vdW-DF2": {"on_each_member's_sign": {"agree": 1, "disagree": 0, "too_close_to_tell": 2}, "on_each_pair's_order": {"agree": 1, "disagree": 0, "too_close_to_tell": 2}, "mean_difference": -25.0, "mean_absolute_difference_as_percent_of_the_mean_size": 60.0, "mean_absolute_difference_in_changes_between_members_as_percent_of_their_mean_size": 66.7}, "RPBE against rev-vdW-DF2": {"on_each_member's_sign": {"agree": 0, "disagree": 0, "too_close_to_tell": 3}, "on_each_pair's_order": {"agree": 0, "disagree": 0, "too_close_to_tell": 3}, "mean_difference": -41.7, "mean_absolute_difference_as_percent_of_the_mean_size": 100.0, "mean_absolute_difference_in_changes_between_members_as_percent_of_their_mean_size": 100.0}}}]}